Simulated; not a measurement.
{"property": "segregation of a dopant, solute or vacancy to a planar fault", "host": "ZnSe", "host_structure": "zinc-blende", "fault": "intrinsic stacking fault on (1 1 1)", "guest": "Mn on a site of Zn, neutral", "series": ["Guests on sites of Zn at the intrinsic stacking fault on (1 1 1) in zinc-blende ZnSe"], "definition": "A segregation energy is that of the cell with the guest at a site, less that with it at the reference, 12.7 Å from the fault's middle. A negative one means that the fault binds the guest. The record is for this charge alone, which needn't be the stable one.", "method": "r²SCAN, with plane waves and PAW, in a fixed periodic cell of 192 sites, in which the faults lie 26 Å apart and the guest 13.9 Å from its images. The learned potential PET-MAD, which knows no charge, relaxed 20 starts, with the guest or its neighbours pushed off each site. r²SCAN relaxed every atom, from each ideal site, shaken and without symmetry. The plane waves faded out smoothly about a cutoff of 480 eV, with Gaussian smearing of 0.01 eV, and energies are taken to zero width. The k-mesh was 2×2×1, shifted off Γ. The DFT code's search for lower electronic states ran on each final structure, and included magnetic ones. HSE06 and PBEsol repeated the main sites as single points on r²SCAN's structures, at 360 and 360 eV. The structures were scaled by 0.994 for PBEsol, which brings the pure host to that functional's own volume. There is no spin–orbit coupling, and no vibration or temperature. Neighbours are listed out to 2.99 Å, or to 1.22 times the nearest one's distance if that is more.", "known_errors": "No segregation energy has been checked against a measurement. Wider or longer cells moved ten guests' energies by 0.003 eV (3%) on average, and at most by 0.019. A search with about three times the starts, and harder shakes, changed one of 32 cases drawn at random by over 0.01 eV: an interstitial H, by 0.08. None of those guests had a lone pair.", "segregation_energy_on_the_site_nearest_the_fault's_middle_eV": {"r2SCAN": -0.018, "HSE06": -0.018, "PBEsol": -0.015}, "agreement": "The methods agree on the sign. They span 0.003, or 18% of their mean size.", "sites": [{"height_ang": 0.41, "segregation_energy_eV": {"r2SCAN": -0.018, "HSE06": -0.018, "PBEsol": -0.015}, "r2SCAN": {"without_the_guest": {"stacking": "hexagonal", "neighbours_ang": "4 Se at 2.457", "bader_charge_e": 0.84}, "neighbours_ang": "4 Se at 2.521", "move_off_the_site_ang": 0.01, "bader_charge_e": 1.14, "moment_muB": 4.5, "gap_on_a_mesh_that_misses_the_band_edges_eV": 2.53}}, {"height_ang": -2.87, "segregation_energy_eV": {"r2SCAN": -0.012, "HSE06": -0.011, "PBEsol": -0.011}, "r2SCAN": {"without_the_guest": {"stacking": "hexagonal", "neighbours_ang": "4 Se at 2.456", "bader_charge_e": 0.84}, "neighbours_ang": "4 Se at 2.518", "move_off_the_site_ang": 0.0, "bader_charge_e": 1.13, "moment_muB": 4.5, "gap_on_a_mesh_that_misses_the_band_edges_eV": 2.54}}, {"height_ang": 3.69, "segregation_energy_eV": {"r2SCAN": -0.007}, "r2SCAN": {"without_the_guest": {"stacking": "cubic", "neighbours_ang": "4 Se at 2.454", "bader_charge_e": 0.84}, "neighbours_ang": "4 Se at 2.518", "move_off_the_site_ang": 0.01, "bader_charge_e": 1.14, "moment_muB": 4.5, "gap_on_a_mesh_that_misses_the_band_edges_eV": 2.54}}, {"height_ang": 10.23, "segregation_energy_eV": {"r2SCAN": 0.0}, "r2SCAN": {"without_the_guest": {"stacking": "cubic", "neighbours_ang": "4 Se at 2.454", "bader_charge_e": 0.84}, "neighbours_ang": "4 Se at 2.516", "move_off_the_site_ang": 0.0, "bader_charge_e": 1.13, "moment_muB": 4.49, "gap_on_a_mesh_that_misses_the_band_edges_eV": 2.56}}, {"height_ang": -12.69, "role": "the reference", "stands_at_eV": 0.0, "r2SCAN": {"without_the_guest": {"stacking": "cubic", "neighbours_ang": "4 Se at 2.454", "bader_charge_e": 0.84}, "neighbours_ang": "4 Se at 2.516", "move_off_the_site_ang": 0.0, "bader_charge_e": 1.13, "moment_muB": 4.49, "gap_on_a_mesh_that_misses_the_band_edges_eV": 2.57}}], "change_in_the_fault's_energy_for_each_percent_of_those_sites_mJ_per_m2": {"about": "It's an estimate for dilute guests spread at random, with no segregation. One part sums the energies on the 3 atomic planes of Zn nearest the fault, and is uncertain by about 0.2, from the reference alone. The other is from the fault's own stress, as each per cent changes the lattice by +0.036%, taken as alike along all axes.", "r2SCAN": -0.3, "its_parts": {"from_the_sites": -0.4, "from_the_lattice": 0.1}}, "relaxation_volume_at_the_reference_from_the_cell's_pressure_r2SCAN_ang3": 4.9, "clean_fault_r2SCAN": {"energy_mJ_per_m2": 18.9, "expansion_along_the_normal_ang": 0.024, "volume_for_each_site_ang3": 22.77}, "perfect_crystal_r2SCAN": {"space_group": "F-43m (216)", "unstrained_cell_to_which_the_indices_refer": {"a_ang": 5.667, "b_ang": 5.667, "c_ang": 5.667, "alpha": 90.0, "beta": 90.0, "gamma": 90.0}, "bulk_modulus_at_fixed_shape_and_sites_GPa": 65, "unstrained_gap_eV": 1.88}, "structures_r2SCAN": {"about": "The atoms are those nearest the guest, in Å from it, with z along the fault's normal.", "cell_ang": [[12.021, -6.94, 0.0], [0.0, 13.88, 0.0], [0.0, 0.0, 26.197]], "at_a_height_of_0.41_ang": ["Mn 0.000 0.000 0.000", "Se -2.057 -1.188 -0.842", "Se 0.000 2.375 -0.842", "Se 2.057 -1.187 -0.842", "Se 0.000 0.000 2.522", "Zn 2.011 3.490 0.005", "Zn 4.028 -0.004 0.005", "Zn -2.017 -3.487 0.005", "Zn 2.017 -3.487 0.005", "Zn -4.028 -0.004 0.005", "Zn -2.011 3.490 0.005", "Zn -2.016 -1.164 -3.296", "Zn 0.000 2.328 -3.296", "Zn 2.016 -1.164 -3.296", "Zn -2.012 -1.162 3.302", "Zn 0.000 2.323 3.302", "Zn 2.012 -1.162 3.302", "Se 0.000 0.000 -4.093"], "at_the_reference": ["Mn 0.000 0.000 0.000", "Se 0.000 0.000 2.516", "Se 2.053 1.185 -0.842", "Se 0.000 -2.371 -0.842", "Se -2.053 1.185 -0.842", "Zn -4.026 0.002 -0.003", "Zn -2.015 3.486 -0.003", "Zn 2.015 3.486 -0.003", "Zn 4.027 0.002 -0.003", "Zn -2.011 -3.488 -0.003", "Zn 2.011 -3.488 -0.003", "Zn 2.013 -1.162 3.290", "Zn -2.013 -1.162 3.290", "Zn 0.000 2.325 3.290", "Zn 2.016 1.163 -3.292", "Zn 0.000 -2.327 -3.292", "Zn -2.016 1.164 -3.293"]}, "run_times": ["r²SCAN relaxation of the perfect crystal, in the DFT code (2 atoms): 9 s on 8 vCPUs (AMD EPYC).", "r²SCAN relaxation of a fault, with single points of it and of the perfect crystal, in the DFT code (16 atoms): 96 s on 16 vCPUs (AMD EPYC).", "a search of a guest's sites and forms on the learned potential PET-MAD (192 atoms): 109 s on 16 vCPUs (AMD EPYC).", "r²SCAN runs of the wide cell without a guest, in the DFT code, 2 runs (192 atoms): 54 to 373 s each on 16 vCPUs (AMD EPYC, Intel Xeon).", "r²SCAN relaxation and single point of a guest at one site, in the DFT code, 5 runs (192 atoms): 1,203 to 4,121 s each on 16 vCPUs (AMD EPYC, Intel Xeon).", "HSE06 single points on r²SCAN's structures, in the DFT code (192 atoms): 151 s on one H100.", "PBEsol search for the perfect crystal's volume, in the DFT code (2 atoms): 4 s on 8 vCPUs (AMD EPYC).", "PBEsol single points on r²SCAN's structures, in the DFT code, 3 runs (192 atoms): 389 to 532 s each on 16 vCPUs (Intel Xeon)."]}